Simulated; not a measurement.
{"series": "Ordered monolayers: R = 1H,1H,2H,2H-perfluorohexyl; bare RuAl(110); 2.28 molecules per nm²", "what_changes": "the head", "about": "These values are gathered from the members' own records, and the series may have further members that aren't given here. A pair of members is compared in the methods that have both. The methods disagree on it if two put it in opposite orders, each by more than any stated margin, and it's otherwise too close to tell if one is within that margin. Signs are counted likewise. A percentage is null where the mean size is within the margin. Agreement between methods doesn't show that they're right.", "quantities": [{"quantity": "the energy of the equation, per molecule, in eV", "methods_and_checks": ["Plane-wave PAW DFT in VASP 6.6.1, at 0 K with no vibrations. rev-vdW-DF2 relaxed the structures, and r²SCAN+rVV10, optB88-vdW and BEEF-vdW are single points on those. These calculations missed our marks against measured monolayers, as their changes of work function are off by 69 to 87%, mostly too negative, and their energies are unchecked. A second, harder search of 55 random layers found a packing over 0.1 eV lower for 3 of them, by up to 0.3 eV (16%). It moved their changes of work function, which depend strongly on the packing, by about 0.14 eV (12%) on average, and by up to 1.6 eV."], "members": [{"member": "R–COOH → RCOO* + ½ H₂", "rev-vdW-DF2": -1.69, "r²SCAN+rVV10": -1.83, "optB88-vdW": -1.98, "BEEF-vdW": -1.42}, {"member": "R–PO(OH)₂ → RPO₃H* + ½ H₂", "rev-vdW-DF2": -2.32, "r²SCAN+rVV10": -2.54, "optB88-vdW": -2.65, "BEEF-vdW": -1.92}, {"member": "R–SH → RS* + ½ H₂", "rev-vdW-DF2": -2.52, "r²SCAN+rVV10": -2.71, "optB88-vdW": -2.68, "BEEF-vdW": -2.18}], "agreement": {"margin": 0.1, "all methods": {"on_each_member's_sign": {"agree": 3, "disagree": 0}, "on_each_pair's_order": {"agree": 2, "disagree": 0, "too_close_to_tell": 1}}, "r²SCAN+rVV10 against rev-vdW-DF2": {"on_each_member's_sign": {"agree": 3, "disagree": 0}, "on_each_pair's_order": {"agree": 3, "disagree": 0}, "mean_difference": -0.183, "mean_absolute_difference_as_percent_of_the_mean_size": 8.4, "mean_absolute_difference_in_changes_between_members_as_percent_of_their_mean_size": 9.6}, "optB88-vdW against rev-vdW-DF2": {"on_each_member's_sign": {"agree": 3, "disagree": 0}, "on_each_pair's_order": {"agree": 2, "disagree": 0, "too_close_to_tell": 1}, "mean_difference": -0.26, "mean_absolute_difference_as_percent_of_the_mean_size": 11.9, "mean_absolute_difference_in_changes_between_members_as_percent_of_their_mean_size": 20.5}, "BEEF-vdW against rev-vdW-DF2": {"on_each_member's_sign": {"agree": 3, "disagree": 0}, "on_each_pair's_order": {"agree": 3, "disagree": 0}, "mean_difference": 0.337, "mean_absolute_difference_as_percent_of_the_mean_size": 15.5, "mean_absolute_difference_in_changes_between_members_as_percent_of_their_mean_size": 15.7}}}, {"quantity": "the change of work function, in eV", "methods_and_checks": ["Plane-wave PAW DFT in VASP 6.6.1, at 0 K with no vibrations. rev-vdW-DF2 relaxed the structures, and r²SCAN+rVV10, optB88-vdW and BEEF-vdW are single points on those. These calculations missed our marks against measured monolayers, as their changes of work function are off by 69 to 87%, mostly too negative, and their energies are unchecked. A second, harder search of 55 random layers found a packing over 0.1 eV lower for 3 of them, by up to 0.3 eV (16%). It moved their changes of work function, which depend strongly on the packing, by about 0.14 eV (12%) on average, and by up to 1.6 eV."], "members": [{"member": "R–COOH → RCOO* + ½ H₂", "rev-vdW-DF2": -0.09, "r²SCAN+rVV10": -0.11, "optB88-vdW": -0.07, "BEEF-vdW": 0.02}, {"member": "R–PO(OH)₂ → RPO₃H* + ½ H₂", "rev-vdW-DF2": -0.18, "r²SCAN+rVV10": -0.21, "optB88-vdW": -0.16, "BEEF-vdW": -0.09}, {"member": "R–SH → RS* + ½ H₂", "rev-vdW-DF2": -0.03, "r²SCAN+rVV10": -0.06, "optB88-vdW": 0.0, "BEEF-vdW": 0.06}], "agreement": {"margin": 0.3, "all methods": {"on_each_member's_sign": {"agree": 0, "disagree": 0, "too_close_to_tell": 3}, "on_each_pair's_order": {"agree": 0, "disagree": 0, "too_close_to_tell": 3}}, "r²SCAN+rVV10 against rev-vdW-DF2": {"on_each_member's_sign": {"agree": 0, "disagree": 0, "too_close_to_tell": 3}, "on_each_pair's_order": {"agree": 0, "disagree": 0, "too_close_to_tell": 3}, "mean_difference": -0.0267, "mean_absolute_difference_as_percent_of_the_mean_size": null, "mean_absolute_difference_in_changes_between_members_as_percent_of_their_mean_size": null}, "optB88-vdW against rev-vdW-DF2": {"on_each_member's_sign": {"agree": 0, "disagree": 0, "too_close_to_tell": 3}, "on_each_pair's_order": {"agree": 0, "disagree": 0, "too_close_to_tell": 3}, "mean_difference": 0.0233, "mean_absolute_difference_as_percent_of_the_mean_size": null, "mean_absolute_difference_in_changes_between_members_as_percent_of_their_mean_size": null}, "BEEF-vdW against rev-vdW-DF2": {"on_each_member's_sign": {"agree": 0, "disagree": 0, "too_close_to_tell": 3}, "on_each_pair's_order": {"agree": 0, "disagree": 0, "too_close_to_tell": 3}, "mean_difference": 0.0967, "mean_absolute_difference_as_percent_of_the_mean_size": null, "mean_absolute_difference_in_changes_between_members_as_percent_of_their_mean_size": null}}}]}